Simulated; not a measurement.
{"formula": "Cm6WO12", "space_group": "R-3", "property": "magnetic ordering temperature, exchange couplings and magnons", "method": {"name": "r²SCAN linear response, with a classical Monte Carlo", "program": "The DFT code and UppASD 6.0.2", "known_error": "Our tests had too few crystals with such spins to give its error."}, "notes": ["These values belong to the calculated collinear order, which may well not be the real one, and another order would have others.", "The spins are turned slightly, with all the electrons free to relax, and the energy is mapped on E = −Σ J e·e over pairs of unit vectors, so a positive J favours parallel spins.", "The response is on a k-mesh of 81 points, with 202 empty bands and a smearing of 0.05 eV.", "The Curie–Weiss temperature is much rougher than an ordering temperature, and can have the wrong sign where couplings compete.", "With the same couplings, quantum spins S would have mean-field and Curie–Weiss temperatures (S + 1)/S times as large as these classical ones.", "The remaining notes are on the crystal's structure and ground state.", "Nearly all the compounds of Cm from which the hull is built are copies of like elements' compounds, so a missing competing phase is likelier than usual.", "The gap in r²SCAN is typically 20 to 30% too narrow, by our tests.", "With spin–orbit coupling a gap in r²SCAN is usually too narrow, so it needn't be nearer the real one than the gap without.", "r²SCAN can choose the wrong magnetic order, or give one to a crystal that really has none."], "caution": "Some of these results are doubtful; see the notes after them.", "structure": {"cell": {"a": 10.066, "c": 9.625}, "sites": [["Cm", "18f", 0.0464, 0.2571, 0.6457], ["W", "3a", 0, 0, 0], ["O", "18f", 0.0369, 0.2243, 0.4021], ["O", "18f", 0.0382, 0.1781, 0.8906]], "relaxed_in": "r²SCAN", "starting_structure": "a guess, made by putting other elements into another crystal's structure, with its cell estimated from like compounds, by learned potentials and a fit to DFT's volumes"}, "values": {"neel_temperature_K": null}, "ground_state": {"method": "r²SCAN", "program": "dft", "energy_above_hull_meV_per_atom": 0, "magnetic_order": "antiferromagnetic"}, "notes_on_the_results": {"notes": ["Because of the f moments of Cm, none of the figures below is given as a value.", "In this calculation it is an insulator. Its spins are Cm 6.97 μB, with what they induce around them. Spin–orbit coupling is left out, and the functional describes the f moments of Cm badly, so what follows may be far from the truth.", "The chief couplings in meV, each with the first atom's number of such neighbours and how their spins lie: Cm–Cm −4.66 (4 at 3.69 Å, opposed), −4.58 (2 at 3.71 Å, parallel), −5.54 (1 at 3.75 Å, opposed), −2.27 (2 at 4.14 Å, parallel), −0.68 (1 at 4.19 Å, opposed), −0.25 (2 at 5.58 Å, opposed).", "All of one atom's couplings add up to: Cm +11.8 meV. In such a sum each counts as positive where it favours this order. The model fades them out between 7 and 14 Å, and each sum is of the faded ones, though the chief couplings are given whole. In the model, parallel spins lie 26 meV per spin above this order, with the structure held.", "Cooled in UppASD, the model ends in a spiral or canted state, 1.0 meV per spin below this order. That gain is 14.6% of the cooled state's energy. In that state the Cm–Cm pairs at 3.69 Å that are opposed in this order have a mean cosine of −0.25, and the Cm–Cm pairs at 3.71 Å that are parallel in this order have a mean cosine of −0.75.", "In a classical Monte Carlo (UppASD) the cooled state orders at 11 K, against 54 K in mean field. That state isn't the collinear order that was calculated. Couplings from small turns may not hold so far from the calculated order, so they suggest only that turning some spins would lower it. The Curie–Weiss temperature is −153 K for these classical spins.", "In our tests this response put near neighbours' couplings up to about 4 meV too far in favour of the order that it started from. With couplings as weak as these, that can decide whether the order is stable, and raise its temperature and its magnons' energies and speeds."]}, "run_times": {"this_property": ["r²SCAN single point (19 atoms, 4×4×4 k-mesh, spin-polarised, light settings): 42 s on 4 vCPUs (AMD EPYC).", "r²SCAN single point with exchange couplings (19 atoms, 81 k-points, spin-polarised): 3.6 min on 16 vCPUs (AMD EPYC).", "UppASD, classical Heisenberg Monte Carlo temperature scan with the model's ground state (6 spins and 753 couplings per cell, supercells of some thousands of spins): 2.2 min on 16 vCPUs (AMD EPYC).", "Together these used 96 vCPU-minutes."]}}